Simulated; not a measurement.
{"formula": "CmP5", "space_group": "P2_1/m", "property": "Bader charges", "method": {"name": "r²SCAN, with Bader's analysis of the density", "program": "our DFT code", "known_error": "In our tests on over 100 crystals, our DFT code's and VASP's mean charges of an element differed by 0.01 e in the median, and by about 0.3 e at most, in perchlorates, where our DFT code's match a calculation with all the electrons."}, "notes": ["Sites are numbered by element in the order of the structure's list, and are given only where an element's atoms differ by 0.05 e or more.", "A Bader charge is not an oxidation state: in a salt it's usually smaller, and in an alloy it also counts how the atoms share the space.", "Our own script averages the atoms' charges, and gives any maximum of the density on a bond between two like atoms of a non-metal or metalloid to those atoms.", "The values leave out spin–orbit coupling.", "The remaining notes are on the crystal's structure and ground state.", "Nearly all the compounds of Cm from which the hull is built are copies of like elements' compounds, so a missing competing phase is likelier than usual.", "r²SCAN can choose the wrong magnetic order, or give one to a crystal that really has none."], "caution": "The crystal's structure or ground state is in some doubt; see the notes after the results.", "values": {"mean_charges_e": {"Cm": 1.7, "P": -0.34}, "charges_of_unlike_sites_e": {"P1": -0.46, "P2": -0.44, "P3": -0.18}, "mean_basin_volumes_Å3": {"Cm": 20.7, "P": 21.0}}, "structure": {"cell": {"a": 5.006, "b": 9.5, "c": 5.415, "beta": 102.45}, "sites": [["Cm", "2e", 0.0088, 0.25, 0.3508], ["P", "2e", 0.287, 0.25, 0.901], ["P", "4f", 0.2913, 0.5307, 0.402], ["P", "4f", 0.3843, 0.591, 0.0452]], "relaxed_in": "r²SCAN", "starting_structure": "a guess, made by putting other elements into another crystal's structure, with its cell estimated from like compounds, by learned potentials and a fit to DFT's volumes"}, "ground_state": {"method": "r²SCAN", "program": "our DFT code", "energy_above_hull_meV_per_atom": 0, "magnetic_order": "antiferromagnetic"}, "notes_on_the_results": {"notes": ["The remaining notes are on the crystal's structure and ground state.", "In r²SCAN, a gap as narrow as this crystal's is often half the real one, or less."]}, "run_times": {"this_property": ["Our DFT code, r²SCAN single point with Bader charges (24 atoms, 90 k-points, spin-polarised): 41 s on 16 vCPUs (Intel Xeon)."]}}